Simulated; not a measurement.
{"formula": "GdLu7O12", "space_group": "I2_12_12_1", "property": "effective masses", "method": {"name": "r²SCAN without spin–orbit coupling or phonons, as the bare bands' conductivity masses, averaged over each edge's carriers at 300 K", "program": "The DFT code and BoltzTraP2 26.3.1", "known_error": "We have no test on magnets or on bands as narrow as its holes', whose masses depend strongly on the functional, and whose real carriers often hop as small polarons."}, "notes": ["A carrier's mass is the harmonic mean over directions.", "The distance to the next band is the least at one k-point, among the states within 0.1 eV of the edge.", "A density-of-states mass is that of one band with both spins which would hold as many carriers.", "Spin–orbit coupling on its heavy atoms can change the masses markedly.", "r²SCAN puts lutetium's filled 4f level too high, so it may form the valence top here or mix into it, where a real crystal's doesn't.", "The moments are held in their order, which a real crystal may have lost at 300 K. Another order, even of nearly the same energy, can halve or double a heavy mass.", "The remaining notes are on the crystal's structure and ground state.", "The gap in r²SCAN is typically 20 to 30% too narrow, by our tests.", "r²SCAN can choose the wrong magnetic order, or give one to a crystal that really has none."], "caution": "Some of these results are doubtful; see the notes after them.", "structure": {"cell": {"a": 10.407, "b": 10.414, "c": 10.423}, "sites": [["Gd", "4c", 0, 0.25, 0.2182], ["Lu", "4a", 0.2847, 0, 0.25], ["Lu", "4a", 0.7811, 0, 0.25], ["Lu", "4b", 0.25, 0.2149, 0], ["Lu", "4b", 0.25, 0.7172, 0], ["Lu", "4c", 0, 0.25, 0.7169], ["Lu", "8d", 0.0015, 0.4995, 0.9973], ["O", "8d", 0.0971, 0.1419, 0.8695], ["O", "8d", 0.1006, 0.362, 0.3739], ["O", "8d", 0.1294, 0.4015, 0.6432], ["O", "8d", 0.1321, 0.0923, 0.1375], ["O", "8d", 0.1409, 0.1303, 0.5978], ["O", "8d", 0.1447, 0.3709, 0.0966]], "relaxed_in": "r²SCAN", "starting_structure": "a guess, made by putting other elements into another crystal's structure, and relaxing or resizing it with learned potentials"}, "values": {"electron_mass_mₑ": 0.49, "electron_masses_by_direction_mₑ": {"along a": 0.48, "along c": 0.49, "along b": 0.5}, "electron_density_of_states_mass_mₑ": 0.36, "effective_density_of_conduction_states_at_300_K_per_cm3": 5.5e+18, "conduction_bottom_at": "Γ", "distance_to_the_next_conduction_band_of_its_spin_eV": 0.64, "distance_to_the_conduction_bottom_of_the_other_spin_eV": 0.03, "hole_mass_mₑ": 3.9, "hole_masses_by_direction_mₑ": {"along b": 3.3, "along c": 4.1, "along a": 4.6}, "hole_density_of_states_mass_mₑ": 3.7, "effective_density_of_valence_states_at_300_K_per_cm3": 1.8e+20, "valence_top_at": "Γ", "distance_to_the_next_valence_band_of_its_spin_eV": 0.0, "distance_to_the_valence_top_of_the_other_spin_eV": 0.06}, "ground_state": {"method": "r²SCAN", "program": "dft", "energy_above_hull_meV_per_atom": 5, "magnetic_order": "ferromagnetic", "kind_of_order_is_decided_in_this_method": false}, "notes_on_the_results": {"notes": ["HSE06 puts a band edge in another valley, so the masses may differ from these.", "The remaining notes are on the crystal's structure and ground state.", "The magnetic order is undecided, since the lowest states are too close to rank with confidence."]}, "run_times": {"this_property": ["r²SCAN single point with band energies, 12 runs (40 atoms, 72 k-points, spin-polarised): from 62 s (bands at 4 k-points) to 4.8 min (bands at 108 k-points) on 16 vCPUs (AMD EPYC), summing to 38 min.", "BoltzTraP2, band interpolation and Boltzmann transport (40 atoms, 29 bands, 260 irreducible k-points): 15 s on 4 vCPUs (AMD EPYC).", "Together these used 10 vCPU-hours."]}}